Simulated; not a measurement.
{"series": "Adsorption of the compounds SiX4 on Ge(100)-(2×1), with one OH and one H on each dimer, and every OH on the same side of the row, beyond DFT", "what_changes": "the ligands", "about": "These values are gathered from the members' own records, and the series may have further members that aren't given here. A pair of members is compared in the methods that have both. The methods disagree on it if two put it in opposite orders, each by more than any stated margin, and it's otherwise too close to tell if one is within that margin. Signs are counted likewise. A percentage is null where the mean size is within the margin. Agreement between methods doesn't show that they're right.", "quantities": [{"quantity": "adsorption energy, in eV", "methods_and_checks": ["Plane-wave PAW DFT, with one adsorbate in a periodic slab's cell. A learned potential proposed the poses, r²SCAN+rVV10 relaxed the best, and the other functionals took its lowest structure, which they relaxed again on metals and left as it was elsewhere, so another form may be lower in them. Each value is for the lowest structure found in which the adsorbate stays whole, counted from the clean slab and the free adsorbate, and is negative for binding. A member that reacted in every start, or in effect in its lowest structure, is missing. Reactions weren't searched for and no barrier was calculated, so a member with no remark on a lower product may be only metastable too. Members can also differ in their cell, as each one's coverage shows, and unlike surfaces in their slab's thickness and in how fully they're ended. The methods beyond DFT are single points on r²SCAN+rVV10's structures. The RPA takes the whole slab and PBEsol's orbitals, and rSE adds renormalised single excitations. A CCSD(T)-corrected value is RPA+rSE's on the slab, or failing that r²SCAN+rVV10's, plus CCSD(T)'s difference from it on a capped cluster."], "members": [{"member": "SiH4", "note": "0.8 per nm²; no bond to the surface; in r²SCAN+rVV10 its class is unchecked against measurements; in RPA+rSE its class is unchecked against measurements", "RPA+rSE": -0.34, "RPA": -0.23, "r²SCAN+rVV10": -0.31, "rev-vdW-DF2": -0.28, "RPBE-D3": -0.26, "HSE06-D3": -0.37, "ωB97M-V": -0.35}, {"member": "SiCl4", "note": "0.8 per nm²; Si bonded to the surface's O at 1.72 Å, hydrogen-bonded; the search also met a lower product of a reaction, at -1.51 eV in r²SCAN+rVV10; in r²SCAN+rVV10 its class is unchecked against measurements; in RPA+rSE its class is unchecked against measurements; a value beyond DFT has a doubt", "RPA+rSE": -0.56, "RPA": -0.29, "r²SCAN+rVV10": -0.51, "rev-vdW-DF2": -0.49, "RPBE-D3": -0.21, "HSE06-D3": -0.6, "ωB97M-V": -0.59}], "agreement": {"margin": 0.05, "all methods": {"on_each_member's_sign": {"agree": 2, "disagree": 0}, "on_each_pair's_order": {"agree": 0, "disagree": 0, "too_close_to_tell": 1}}, "RPA against RPA+rSE": {"on_each_member's_sign": {"agree": 2, "disagree": 0}, "on_each_pair's_order": {"agree": 1, "disagree": 0}, "mean_difference": 0.19, "mean_absolute_difference_as_percent_of_the_mean_size": 42.2, "mean_absolute_difference_in_changes_between_members_as_percent_of_their_mean_size": 72.7}, "r²SCAN+rVV10 against RPA+rSE": {"on_each_member's_sign": {"agree": 2, "disagree": 0}, "on_each_pair's_order": {"agree": 1, "disagree": 0}, "mean_difference": 0.04, "mean_absolute_difference_as_percent_of_the_mean_size": 8.9, "mean_absolute_difference_in_changes_between_members_as_percent_of_their_mean_size": 9.1}, "rev-vdW-DF2 against RPA+rSE": {"on_each_member's_sign": {"agree": 2, "disagree": 0}, "on_each_pair's_order": {"agree": 1, "disagree": 0}, "mean_difference": 0.065, "mean_absolute_difference_as_percent_of_the_mean_size": 14.4, "mean_absolute_difference_in_changes_between_members_as_percent_of_their_mean_size": 4.5}, "RPBE-D3 against RPA+rSE": {"on_each_member's_sign": {"agree": 2, "disagree": 0}, "on_each_pair's_order": {"agree": 0, "disagree": 0, "too_close_to_tell": 1}, "mean_difference": 0.215, "mean_absolute_difference_as_percent_of_the_mean_size": 47.8, "mean_absolute_difference_in_changes_between_members_as_percent_of_their_mean_size": 122.7}, "HSE06-D3 against RPA+rSE": {"on_each_member's_sign": {"agree": 2, "disagree": 0}, "on_each_pair's_order": {"agree": 1, "disagree": 0}, "mean_difference": -0.035, "mean_absolute_difference_as_percent_of_the_mean_size": 7.8, "mean_absolute_difference_in_changes_between_members_as_percent_of_their_mean_size": 4.5}, "ωB97M-V against RPA+rSE": {"on_each_member's_sign": {"agree": 2, "disagree": 0}, "on_each_pair's_order": {"agree": 1, "disagree": 0}, "mean_difference": -0.02, "mean_absolute_difference_as_percent_of_the_mean_size": 4.4, "mean_absolute_difference_in_changes_between_members_as_percent_of_their_mean_size": 9.1}}}]}